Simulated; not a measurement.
{"formula": "Ta5Si", "space_group": "Cmmm", "property": "orbital make-up of the electronic states", "method": {"name": "r²SCAN, with Löwdin's projections of the states", "program": "our DFT code", "known_error": "In our tests on 61 crystals, our DFT code and VASP agreed within 0.05 eV on a centre and 1 point on a share nine times in ten, but another choice of orbitals often changes a share by 10 to 60% of itself, and typically moves a centre by 0.1 eV, or by 0.3 for an early metal's d and 0.7 for a metal's p."}, "notes": ["Our DFT code projects the states on free atoms' orbitals, made orthogonal by Löwdin's method, and our own script averages over energy, so counts and shares are approximate.", "A shell's centre is the mean energy of the middle 80% of its filled states, over all its element's atoms, and its marks are the means around their 10% and 90% points. Its count includes its share of the bonds, so a formally empty shell has one too.", "Energies are from the Fermi level, and states are counted down to −17 eV. A shell may have gaps between its marks, so its centre is a mean and needn't be a level. Weight in a distant band can pull a mark far out, and the centre too.", "Densities of states are of both spins, and are converged to about 5%, except beside narrow peaks and in dips. Those at the Fermi level are averaged over about 0.1 eV, so beside a steep edge they take in its tail.", "The rest of the states lies in shells that aren't named, such as most elements' outer s, or in no orbital, as between the atoms. Most metals' empty p shells aren't projected on, so their neighbours' counts and shares take in part of that weight.", "These states are calculated without spin–orbit coupling, which would split Ta 5d."], "values": {"filled_shells": {"Ta 5d": {"electrons_per_atom": 4.0, "centre_eV": -1.98, "lower_mark_eV": -4.4, "upper_mark_eV": -0.4}, "Si 3p": {"electrons_per_atom": 3.0, "centre_eV": -3.62, "lower_mark_eV": -5.9, "upper_mark_eV": -0.9}}, "states_at_the_fermi_level_per_eV_per_atom": 0.55, "mean_states_per_eV_per_atom_in_ranges_from_the_fermi_level": {"−1.5 to 0 eV": 1.14, "−0.3 to 0 eV": 0.84, "0 to 0.3 eV": 0.49, "0 to 1.5 eV": 0.51}, "shares_at_the_fermi_level_percent": {"Ta 5d": 84, "Si 3p": 3, "the rest": 13}, "states_at_the_fermi_level_per_eV_per_atom_of_its_element": {"Ta 5d": 0.55, "Si 3p": 0.094}}, "structure": {"cell": {"a": 4.441, "b": 13.338, "c": 3.486}, "sites": [["Ta", "2a", 0, 0, 0], ["Ta", "4i", 0, 0.3383, 0], ["Ta", "4j", 0, 0.161, 0.5], ["Si", "2c", 0.5, 0, 0.5]], "relaxed_in": "r²SCAN", "starting_structure": "a guess, made by putting other elements into a known structure and scaling its cell"}, "ground_state": {"method": "r²SCAN", "program": "our DFT code", "energy_above_hull_meV_per_atom": 163, "magnetic_order": "none"}, "notes_on_the_results": {"notes": ["Within 1.5 eV of the Fermi level the density of states, per eV and atom and averaged over about 0.1 eV, is highest (1.43) at −1.05 eV. It stays above half of that from −2.98 to −0.08 eV. Within 1.5 eV of the Fermi level it is lowest (0.39) at +1.05 eV."]}, "run_times": {"this_property": ["Our DFT code, r²SCAN single point with density of states (6 atoms, 810 k-points, 4,864-point k-mesh for the density of states): 15 s on 16 vCPUs (AMD EPYC)."]}}